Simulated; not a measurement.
{"reaction": "Hf(N(CH3)2)4 + (CH3)2NNH2 → Hf(CH3N(CH3)NH)(N(CH3)2)3 + HN(CH3)2", "what": "Protolysis in the gas: the CH3N(CH3)NH of (CH3)2NNH2 takes the place of N(CH3)2 on Hf, and that leaves with its H.", "about": "One reaction of two uncharged molecules in the gas. The first is a precursor for atomic layer or chemical vapour deposition, a fragment of one or the product of its earlier exchanges, and the other a co-reactant, etchant, by-product or radical that it may meet. Such reactions run where doses overlap, and are only analogues of those on a surface. The reaction was listed by rule, so the same pair may react faster in another way, and its molecules may never have been made. Each is taken as a monomer, though some, such as BH3 and many of Al's, dimerise. Formulas show which atoms are joined, and no multiple bonds.", "method": {"program": "PySCF 2.15.1, in Gaussian basis sets with density fitting. Elements beyond Kr have scalar-relativistic core potentials, and lighter ones no relativity.", "search": "The learned potential OrbMol-v2 searched each molecule's shapes, conformers and spins. It sought the path from random guesses with the bonds half made, and by drawing the free molecules together, and followed each saddle down on both sides. Isomers of one complex are taken to interconvert freely.", "structures": "The lowest few forms of each molecule and the lowest path's saddles were relaxed in ωB97X-D3(BJ), in def2-TZVP with def2-SVP on C and H. So were that path's intermediates, and the reactants' complex and the deepest one where the potential binds them by over 34 kJ/mol, in one whole spin. That functional also gave the harmonic vibrations (by finite differences), the dipoles, the Mayer bond orders and the Hirshfeld charges, whose free atoms are spherical, spin-restricted Hartree–Fock ones.", "energies": "Single points on those structures in def2-TZVPD, with no counterpoise correction. ωB97M-V is the main method, and each molecule has the spin that is lowest in it. Open shells are unrestricted, and so is a singlet saddle, pair's complex or molecule with a partly filled d shell, where ωB97X-D3(BJ) finds that lower. Those states were tested for stability only in that functional, from which the others start. The d⁰ molecules of Cr, Ru and Os were tested too, unless a doubt says otherwise, but are taken as open shells only where all four functionals prefer that by 8 kJ/mol or more, since exact exchange favours it. Other singlet molecules are restricted and untested. r²SCAN has no exact exchange, and usually puts barriers too low. Spin–orbit coupling is left out, but for the levels of free O, OH and halogen atoms, which are from separate first-order PBE0 runs in our DFT code.", "thermal_terms": "Ideal gases at 1 bar, of rigid rotors with unscaled harmonic vibrations, each in one conformer. The entropy of modes under about 100 cm⁻¹ is damped by Grimme's formula. All the methods share these terms.", "rates": "Transition-state theory from the free reactants over each saddle, with Eckart's tunnelling. That is in series with their meeting, as hard spheres 5 Å across, and with the products' parting, by detailed balance with such a meeting (or for a single product, with its falling apart at kT/h). They're forward rates, in the limit of high pressure, with any complex in a steady state. An error of 10 kJ/mol changes one eightfold at 300 °C. The shared entropies' error can be tenfold too, and isn't in the spread."}, "known_errors": ["Against measurements on small molecules, ωB97M-V missed three of our five marks. Its reaction enthalpies are off by 7 kJ/mol on average (8%) in 27 cases with no transition metal, which passed, and by 20 (24%) in 14 with one, which missed. Its 16 rates of abstraction are off threefold on average, which passed. Its 12 other rates are off twentyfold, and their changes between like cases by 106%, which missed. The worst are its only two of transition metals: Ti(NMe2)4 with NH3 is ten million times too slow, for no known reason, and Fe(CO)4 with H2, which changes spin, 20,000 times too fast. Its 20 activation energies are off by 7 kJ/mol (42%), which missed. In that order CCSD(T), which lacks that Ti case, is off by 6%, 16%, elevenfold, eightfold and 21%. Four more cases have no calculated rate. Nearly all the rates are of silanes and germanes, and none is of Mo, W, Ru, Rh or Ir, nor of an exchange between centres, a silylation, an addition to an oxo or a transfer of O.", "In 47 random cases with a rate, most of them small, a separate search from other random starts gave one over ten times higher in 1 (2%), by 300,000 times, and over ten times lower in 2.", "DFT refines only the potential's lowest saddle for a stage, unless that fails. "], "molecules": {"Hf(N(CH3)2)4": {"spin": "singlet", "reacting_bonds": ["Hf–N 2.05 Å, order 1.04"], "charges_e": ["Hf +0.70"], "dipole_D": 0.01, "symmetry_number": 2}, "(CH3)2NNH2": {"spin": "singlet", "reacting_bonds": ["H–N 1.01 Å, order 0.99"], "dipole_D": 1.7, "symmetry_number": 1}, "Hf(CH3N(CH3)NH)(N(CH3)2)3": {"spin": "singlet", "reacting_bonds": ["Hf–N 2.07 Å, order 0.89; summed over that group's 2 donor atoms, 1.16"], "charges_e": ["Hf +0.68"], "dipole_D": 2.32, "symmetry_number": 1}, "HN(CH3)2": {"spin": "singlet", "reacting_bonds": ["H–N 1.01 Å, order 0.98"], "dipole_D": 1.07, "symmetry_number": 1}}, "reaction_enthalpy_at_298_K_kJ_mol": {"ωB97M-V": -40.5, "PW6B95-D3(BJ)": -38.7, "PBE0-D3(BJ)": -33.0, "r²SCAN-D4": -35.2, "range": "7.5 kJ/mol, 20% of their mean size", "signs": "agree"}, "of_which_zero_point_kJ_mol": 2.3, "reaction_entropy_at_298_K_J_mol_K": -17.1, "ωB97M-V_reaction_free_energy_at_1_bar_kJ_mol": {"100 °C": -34.6, "200 °C": -33.6, "300 °C": -32.7, "400 °C": -31.9}, "paths": [{"whole_spin": "singlet", "tries": 224, "path": "The lowest found. A lower one may exist.", "stages": [{"saddle_between": "the reactants' complex and the products' complex, by descents on the potential, whose saddle is like this one", "imaginary_mode_cm-1": "1209i", "enthalpy_over_the_free_reactants_at_298_K_kJ_mol": {"ωB97M-V": -28.9, "PW6B95-D3(BJ)": -21.7, "PBE0-D3(BJ)": -24.3, "r²SCAN-D4": -30.6, "range": "8.9 kJ/mol, 34% of their mean size", "signs": "agree"}, "of_which_zero_point_kJ_mol": -0.2, "entropy_at_298_K_J_mol_K": -222.9, "parting": ["Hf–N 2.28 Å, order 0.55", "H–N 1.24 Å, order 0.52"], "forming": ["Hf–N 2.34 Å, order 0.44; summed over that group's 2 donor atoms, 0.66", "H–N 1.35 Å, order 0.39"], "charge_on_the_first_reactants_atoms_e": -0.12, "structure_Å": "Hf 0.00 0.00 0.00; C -0.77 1.29 -2.90; H -0.11 0.75 -3.62; H -1.11 2.21 -3.42; H -1.65 0.65 -2.73; N -0.08 1.57 -1.65; C 1.12 2.36 -1.86; H 0.91 3.31 -2.40; H 1.57 2.62 -0.89; H 1.89 1.81 -2.44; C -0.38 -2.94 -0.85; H -0.84 -3.71 -0.21; H 0.68 -2.87 -0.59; H -0.45 -3.30 -1.90; N -1.04 -1.65 -0.69; C -2.44 -1.75 -1.03; H -2.58 -2.12 -2.07; H -2.98 -2.46 -0.37; H -2.94 -0.78 -0.95; C 0.77 0.72 3.02; H 0.75 1.73 2.60; H 1.80 0.53 3.40; H 0.10 0.70 3.91; N 0.38 -0.25 2.03; C 0.46 -1.61 2.54; H 0.16 -2.34 1.78; H 1.48 -1.87 2.88; H -0.22 -1.75 3.42; C 2.17 -0.90 -1.92; H 1.26 -0.77 -2.54; H 2.98 -0.28 -2.38; H 2.48 -1.96 -2.03; N 1.92 -0.55 -0.54; C 3.09 -0.73 0.28; H 2.88 -0.46 1.32; H 3.94 -0.10 -0.08; H 3.45 -1.78 0.26; C -2.69 0.79 1.76; H -1.89 0.34 2.35; H -3.49 0.05 1.60; H -3.12 1.66 2.30; N -2.16 1.20 0.46; C -3.21 1.83 -0.35; H -2.80 2.12 -1.33; H -4.04 1.13 -0.50; H -3.59 2.74 0.16; N -1.01 2.03 0.58; H -0.69 2.16 -0.60; H -1.14 2.78 1.26"}], "lowest_complexes_found": [{"what": "the products' complex", "enthalpy_over_the_free_reactants_at_298_K_kJ_mol": {"ωB97M-V": -94.7, "PW6B95-D3(BJ)": -86.7, "PBE0-D3(BJ)": -78.1, "r²SCAN-D4": -81.9, "range": "16.6 kJ/mol, 19% of their mean size", "signs": "agree"}, "entropy_at_298_K_J_mol_K": -216.9, "parting": ["Hf–N 2.51 Å, order 0.29", "H–N 3.15 Å, order 0.00"], "forming": ["Hf–N 2.09 Å, order 0.91; summed over that group's 2 donor atoms, 1.12", "H–N 1.01 Å, order 0.93"], "charge_on_the_first_reactants_atoms_e": 0.0}, {"what": "the reactants' complex", "enthalpy_over_the_free_reactants_at_298_K_kJ_mol": {"ωB97M-V": -57.2, "PW6B95-D3(BJ)": -53.8, "PBE0-D3(BJ)": -49.9, "r²SCAN-D4": -51.7, "range": "7.3 kJ/mol, 14% of their mean size", "signs": "agree"}, "entropy_at_298_K_J_mol_K": -190.5, "parting": ["Hf–N 2.08 Å, order 0.95", "H–N 1.01 Å, order 0.96"], "forming": ["Hf–N 2.53 Å, order 0.26", "H–N 2.67 Å, order 0.00"], "charge_on_the_first_reactants_atoms_e": -0.21}]}], "rates": {"°C": [100, 200, 300, 400], "log10_rate_constant_cm3_per_molecule_and_s": {"ωB97M-V": [-13.9, -14.4, -14.7, -14.9], "PW6B95-D3(BJ)": [-14.9, -15.2, -15.4, -15.4], "PBE0-D3(BJ)": [-14.5, -14.9, -15.1, -15.2], "r²SCAN-D4": [-13.7, -14.3, -14.6, -14.8], "range": [1.2, 0.9, 0.8, 0.6]}, "ωB97M-V_log10_chance_per_collision": [-4.4, -5.0, -5.3, -5.5], "ωB97M-V_limited_at_300_°C_by": "a saddle", "ωB97M-V_tunnelling_factor_at_the_highest_saddle": [1.0, 1.0, 1.0, 1.0]}, "doubts": ["Some of these results are doubtful; see the notes after them."], "notes_on_the_results": {"doubts": ["Its highest saddle lies below the free reactants in electronic energy, where transition-state theory overstates the rate. No barrier was sought on the way into the complex before it."]}, "run_times": ["search over shapes, conformers and spins, with the learned potential OrbMol-v2, 2 runs (37 to 39 atoms): 169 to 251 s each on 16 vCPUs (AMD EPYC).", "ωB97X-D3(BJ) relaxations and vibrations, and single points in four functionals, in PySCF (37 atoms): 4,979 s on 16 vCPUs (Intel Xeon).", "search over shapes, conformers and spins, with the learned potential OrbMol-v2, 2 runs (10 to 12 atoms): 20 to 25 s each on 4 vCPUs (AMD EPYC, Intel Xeon).", "ωB97X-D3(BJ) relaxations and vibrations, and single points in four functionals, in PySCF, 2 runs (10 to 12 atoms): 95 to 291 s each on 4 vCPUs (AMD EPYC).", "ωB97X-D3(BJ) relaxations and vibrations, and single points in four functionals, in PySCF (39 atoms): 7,215 s on 32 vCPUs (Intel Xeon).", "search for a reaction's path, with the learned potential OrbMol-v2 (49 atoms): 5,466 s on 16 vCPUs (AMD EPYC).", "ωB97X-D3(BJ) saddle search and vibrations, and single points in four functionals, in PySCF (49 atoms): 17,115 s on 32 vCPUs (AMD EPYC).", "ωB97X-D3(BJ) relaxation of a complex, its vibrations, and single points in four functionals, in PySCF, 2 runs (49 atoms): 12,904 to 14,213 s each on 32 vCPUs (AMD EPYC).", "search for a reaction's path, with the learned potential OrbMol-v2 (49 atoms): 3,408 s on 32 vCPUs (AMD EPYC)."]}